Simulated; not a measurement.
{"series": "Local modes of v_As–H_i(+2) across hosts", "what_changes": "the host", "about": "These values are gathered from the members' own records, and the series may have further members that aren't given here. A pair of members is compared in the methods that have both. The methods disagree on it if two put it in opposite orders, each by more than any stated margin, and it's otherwise too close to tell if one is within that margin. Signs are counted likewise. A percentage is null where the mean size is within the margin. Agreement between methods doesn't show that they're right.", "quantities": [{"quantity": "the harmonic wavenumber of the highest local vibrational mode of the defect's light atoms and their neighbours, in cm⁻¹", "methods_and_checks": ["Plane-wave PAW DFT in VASP, by finite displacements, in cells of 64 to 224 sites. Each method relaxes the defect itself, on one fixed lattice. A mode counts as local only outside the host's phonon bands, so a defect with none may still vibrate faster than one whose mode lies in a gap between them. Another method's value is for the mode that is highest in r²SCAN, though it may not be that method's own highest. It's r²SCAN's value times their ratio, which may be from a smaller cell or fewer k-points. A small v is a vacancy. For modes of H, r²SCAN passed a check against 43 measured lines, mostly stretches, in Si, Ge, III–V and II–VI compounds and oxides. Taking the anharmonic fundamental where one is given, it was 3.3% off on average and 12% at worst, and its changes between defects in one host were 15% off, with the right sign in all 61 that were over 3%. Ten of those stretches have only a harmonic value, which was 5% too high on average. With the same anharmonic shifts, HSE06 was about 4% off (mostly too high), PBEsol 6% (mostly too low) and RPBE 3%."], "members": [{"member": "In₀.₅Ga₀.₅As, with In and Ga in alternate (001) planes (the real alloy is mostly random)", "note": "In r²SCAN it lies 254% above the host's phonon bands. The light atom with the largest share is H (100%), which is nearest to In at 2.01 Å and In at 2.01 Å. Its form may be metastable in r²SCAN.", "r²SCAN": 947.0, "HSE06": 936.0, "PBEsol": 951.0, "RPBE": 979.0}, {"member": "zinc-blende AlAs", "note": "In r²SCAN it lies 280% above the host's phonon bands. The light atom with the largest share is H (97%), which is nearest to Al at 1.66 Å.", "r²SCAN": 1535.0, "HSE06": 1542.0, "PBEsol": 1414.0, "RPBE": 1460.0}, {"member": "zinc-blende GaAs", "note": "In r²SCAN it lies 476% above the host's phonon bands. The light atom with the largest share is H (99%), which is nearest to Ga at 1.61 Å.", "r²SCAN": 1641.0, "HSE06": 1638.0, "PBEsol": 1566.0, "RPBE": 1531.0}], "agreement": {"margin": 10.0, "all methods": {"on_each_member's_sign": {"agree": 3, "disagree": 0}, "on_each_pair's_order": {"agree": 3, "disagree": 0}}, "HSE06 against r²SCAN": {"on_each_member's_sign": {"agree": 3, "disagree": 0}, "on_each_pair's_order": {"agree": 3, "disagree": 0}, "mean_difference": -2.33, "mean_absolute_difference_as_percent_of_the_mean_size": 0.5, "mean_absolute_difference_in_changes_between_members_as_percent_of_their_mean_size": 2.6}, "PBEsol against r²SCAN": {"on_each_member's_sign": {"agree": 3, "disagree": 0}, "on_each_pair's_order": {"agree": 3, "disagree": 0}, "mean_difference": -64.0, "mean_absolute_difference_as_percent_of_the_mean_size": 4.9, "mean_absolute_difference_in_changes_between_members_as_percent_of_their_mean_size": 18.0}, "RPBE against r²SCAN": {"on_each_member's_sign": {"agree": 3, "disagree": 0}, "on_each_pair's_order": {"agree": 3, "disagree": 0}, "mean_difference": -51.0, "mean_absolute_difference_as_percent_of_the_mean_size": 5.3, "mean_absolute_difference_in_changes_between_members_as_percent_of_their_mean_size": 20.5}}}]}